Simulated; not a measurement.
{"formula": "Ti7Bi4", "space_group": "C2/m", "property": "magnetic ground state among collinear orders", "method": {"name": "r²SCAN", "program": "dft", "known_error": "On metals with no moment on V to Ni or in an f shell in our tests, it told rightly whether a magnet has a net moment or is an antiferromagnet in 4 of 7, gave moments to 7 of 18 that have no magnetic order, and made weak magnets' moments several times too large. Its competing phases and elements may have used any of our builds. Put on one zero, their energies agreed within 0.13 meV per atom in nine of ten, but about one magnetic run in fifty ended in another state."}, "notes": ["The moments are spins alone, and a site's is that within a sphere whose radius is about 0.4 of its atom's shortest bond.", "A label such as Ti1 counts that element's sites, in the structure's order.", "The values with spin–orbit coupling rest on a further run, with no atom moved and the spins started along c. All the others leave it out.", "r²SCAN can give a metal moments that are too large, or that the real one lacks, and can choose the wrong order."], "caution": "Some of these results are doubtful; see the notes after them.", "structure": {"cell": {"a": 14.872, "b": 4.264, "c": 15.343, "beta": 104.65}, "sites": [["Ti", "2a", 0, 0, 0], ["Ti", "2d", 0, 0.5, 0.5], ["Ti", "4i", 0.0065, 0, 0.6185], ["Ti", "4i", 0.1674, 0, 0.5219], ["Ti", "4i", 0.1549, 0, 0.2668], ["Ti", "4i", 0.2286, 0, 0.7761], ["Ti", "4i", 0.3796, 0, 0.043], ["Ti", "4i", 0.4276, 0, 0.8735], ["Bi", "4i", 0.0444, 0, 0.8215], ["Bi", "4i", 0.1985, 0, 0.0898], ["Bi", "4i", 0.3512, 0, 0.3471], ["Bi", "4i", 0.3648, 0, 0.6123]], "relaxed_in": "r²SCAN", "starting_structure": "a guess, made by putting other elements into another crystal's structure, and relaxing or resizing it with learned potentials"}, "values": {"magnetic_order": "antiferromagnetic", "kind_of_order_is_decided_in_this_method": true, "net_moment_μB_per_formula_unit": 0.0, "site_moments_μB": {"Ti1": [0.42, -0.42], "Ti3": [1.05, -1.05, 0.97, -0.97], "Ti4": [0.87, -0.87, 0.36, -0.36], "Ti5": [0.67, -0.67, 0.12, -0.12], "Ti6": [1.22, -1.22, 1.13, -1.13], "Ti7": [1.08, -1.08, 1.05, -1.05], "Ti8": [0.72, -0.72, 0.67, -0.67]}, "with_spin_orbit": {"sizes_of_spin_moments_μB": {"Ti": {"from": 0.01, "to": 1.23}}}, "without_it_on_the_same_k_points": {"sizes_of_spin_moments_μB": {"Ti": {"from": 0.02, "to": 1.22}}}, "list_of_orders": [{"order": "spins opposed in half of the Ti3–Ti4 pairs at 3.03 Å and half of the Ti3–Ti5 pairs at 3.43 Å (0.5 to 1.1 μB on only 79% of the Ti)", "energy_meV_per_magnetic_atom": -15.7}, {"order": "spins opposed in half of the Ti1–Ti8 pairs at 2.83 Å, none of the Ti7–Ti8 pairs at 2.96 Å, all of the Ti3–Ti4 pairs at 3.03 Å and all of the Ti3–Ti5 pairs at 3.43 Å", "energy_meV_per_magnetic_atom": -12.0}, {"order": "spins opposed in all of the Ti3–Ti4 pairs at 3.03 Å and none of the Ti3–Ti5 pairs at 3.43 Å", "energy_meV_per_magnetic_atom": -9.9}, {"order": "spins opposed in none of the Ti1–Ti8 pairs at 2.83 Å, all of the Ti7–Ti8 pairs at 2.96 Å, all of the Ti3–Ti4 pairs at 3.03 Å and none of the Ti3–Ti5 pairs at 3.43 Å", "energy_meV_per_magnetic_atom": 0}]}, "ground_state": {"method": "r²SCAN", "program": "dft", "energy_above_hull_meV_per_atom": 54}, "notes_on_the_results": {"notes": ["By their coarse meshes of k-points, the list's energies can be several meV off.", "The crystal's relaxation moved far from the starting structure.", "Spins are parallel out to 2.87 Å, and opposed in all of the Ti3–Ti4 pairs at 2.92 Å and in half of the Ti5–Ti6 pairs at 2.93 Å. That leaves out the Ti atoms with smaller moments.", "This is the lowest state found from 84 collinear starts. The list's distances and energies, per magnetic atom, are from rougher runs with fewer k-points, on one structure from earlier in the search, far from the final one. The order that ends lowest has half of Ti1–Ti8 at 2.83 Å, none of Ti7–Ti8 at 2.96 Å, half of Ti3–Ti4 at 3.03 Å and all of Ti3–Ti5 at 3.43 Å opposed. With the two compared states relaxed and with the full k-points, this state lies 100 meV per magnetic atom below the state that parallel spins led to. Some spins of a parallel start turned over by themselves, so there is no relaxed parallel state to compare with. The list leaves out further states, from −6.8 up. The atoms that count as magnetic here are 5/7 of the Ti.", "In its magnetic order, a distortion shifts atoms by up to 0.04 Å, which is averaged out in the structure that is given."]}}